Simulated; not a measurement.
{"reaction": "WCl4I + HI → WCl3I2 + HCl", "what": "Protolysis in the gas: the I of HI takes the place of Cl on W, and that leaves with its H.", "about": "One reaction of two uncharged molecules in the gas. The first is a precursor for atomic layer or chemical vapour deposition, a fragment of one or the product of its earlier exchanges, and the other a co-reactant, etchant, by-product or radical that it may meet. Such reactions run where doses overlap, and are only analogues of those on a surface. The reaction was listed by rule, so the same pair may react faster in another way, and its molecules may never have been made. Each is taken as a monomer, though some, such as BH3 and many of Al's, dimerise. Formulas show which atoms are joined, and no multiple bonds.", "method": {"program": "PySCF 2.15.1, in Gaussian basis sets with density fitting. Elements beyond Kr have scalar-relativistic core potentials, and lighter ones no relativity.", "search": "The learned potential OrbMol-v2 searched each molecule's shapes, conformers and spins. It sought the path from random guesses with the bonds half made, and by drawing the free molecules together, and followed each saddle down on both sides. Isomers of one complex are taken to interconvert freely.", "structures": "The lowest few forms of each molecule and the lowest path's saddles were relaxed in ωB97X-D3(BJ), in def2-TZVP with def2-SVP on C and H. So were that path's intermediates, and the reactants' complex and the deepest one where the potential binds them by over 34 kJ/mol, in one whole spin. That functional also gave the harmonic vibrations (by finite differences), the dipoles, the Mayer bond orders and the Hirshfeld charges, whose free atoms are spherical, spin-restricted Hartree–Fock ones.", "energies": "Single points on those structures in def2-TZVPD, with no counterpoise correction. ωB97M-V is the main method, and each molecule has the spin that is lowest in it. Open shells are unrestricted, and so is a singlet saddle, pair's complex or molecule with a partly filled d shell, where ωB97X-D3(BJ) finds that lower. Those states were tested for stability only in that functional, from which the others start. The d⁰ molecules of Cr, Ru and Os were tested too, unless a doubt says otherwise, but are taken as open shells only where all four functionals prefer that by 8 kJ/mol or more, since exact exchange favours it. Other singlet molecules are restricted and untested. r²SCAN has no exact exchange, and usually puts barriers too low. Spin–orbit coupling is left out, but for the levels of free O, OH and halogen atoms, which are from separate first-order PBE0 runs in our DFT code.", "CCSD(T)": "On restricted Hartree–Fock orbitals with a frozen core, in def2-TZVPP, plus MP2's change on going to def2-QZVPP. It isn't extrapolated to a complete basis. Transition metals' outer s and p shells, and the d shells of Ga to Br and In to I, are correlated in these valence bases with no counterpoise correction, which overbinds their saddles and complexes (by up to 26 kJ/mol, or 39%, in a few tests in MP2).", "thermal_terms": "Ideal gases at 1 bar, of rigid rotors with unscaled harmonic vibrations, each in one conformer. The entropy of modes under about 100 cm⁻¹ is damped by Grimme's formula. All the methods share these terms.", "rates": "Transition-state theory from the free reactants over each saddle, with Eckart's tunnelling. That is in series with their meeting, as hard spheres 5 Å across, and with the products' parting, by detailed balance with such a meeting (or for a single product, with its falling apart at kT/h). They're forward rates, in the limit of high pressure, with any complex in a steady state. An error of 10 kJ/mol changes one eightfold at 300 °C. The shared entropies' error can be tenfold too, and isn't in the spread."}, "known_errors": ["Against measurements on small molecules, ωB97M-V missed three of our five marks. Its reaction enthalpies are off by 7 kJ/mol on average (8%) in 27 cases with no transition metal, which passed, and by 20 (24%) in 14 with one, which missed. Its 16 rates of abstraction are off threefold on average, which passed. Its 12 other rates are off twentyfold, and their changes between like cases by 106%, which missed. The worst are its only two of transition metals: Ti(NMe2)4 with NH3 is ten million times too slow, for no known reason, and Fe(CO)4 with H2, which changes spin, 20,000 times too fast. Its 20 activation energies are off by 7 kJ/mol (42%), which missed. In that order CCSD(T), which lacks that Ti case, is off by 6%, 16%, elevenfold, eightfold and 21%. Four more cases have no calculated rate. Nearly all the rates are of silanes and germanes, and none is of Mo, W, Ru, Rh or Ir, nor of an exchange between centres, a silylation, an addition to an oxo or a transfer of O.", "In 47 random cases with a rate, most of them small, a separate search from other random starts gave one over ten times higher in 1 (2%), by 300,000 times, and over ten times lower in 2.", "DFT refines only the potential's lowest saddle for a stage, unless that fails. "], "molecules": {"WCl4I": {"spin": "doublet", "reacting_bonds": ["W–Cl 2.30 Å, order 1.10"], "charges_e": ["W +0.45"], "dipole_D": 0.39, "symmetry_number": 2}, "HI": {"spin": "singlet", "reacting_bonds": ["H–I 1.61 Å, order 0.99"], "dipole_D": 0.51, "symmetry_number": 1}, "WCl3I2": {"spin": "doublet", "reacting_bonds": ["W–I 2.57 Å, order 1.25"], "charges_e": ["W +0.39"], "dipole_D": 0.13, "symmetry_number": 2}, "HCl": {"spin": "singlet", "reacting_bonds": ["H–Cl 1.28 Å, order 0.99"], "dipole_D": 1.26, "symmetry_number": 1}}, "reaction_enthalpy_at_298_K_kJ_mol": {"ωB97M-V": 5.1, "PW6B95-D3(BJ)": -1.8, "PBE0-D3(BJ)": -1.3, "r²SCAN-D4": 5.7, "CCSD(T)": -5.9, "range": "11.6 kJ/mol, of values near zero", "signs": "differ"}, "of_which_zero_point_kJ_mol": 2.0, "reaction_entropy_at_298_K_J_mol_K": -4.0, "ωB97M-V_reaction_free_energy_at_1_bar_kJ_mol": {"100 °C": 6.7, "200 °C": 7.3, "300 °C": 7.8, "400 °C": 8.4}, "paths": [{"whole_spin": "doublet", "tries": 216, "path": "The lowest found. A lower one may exist.", "stages": [{"saddle_between": "the reactants' complex and the products' complex, by descents in DFT", "imaginary_mode_cm-1": "626i", "enthalpy_over_the_free_reactants_at_298_K_kJ_mol": {"ωB97M-V": 23.8, "PW6B95-D3(BJ)": 9.8, "PBE0-D3(BJ)": 2.8, "r²SCAN-D4": 5.4, "CCSD(T)": 11.6, "range": "21.0 kJ/mol, 197% of their mean size", "signs": "agree"}, "of_which_zero_point_kJ_mol": -2.0, "entropy_at_298_K_J_mol_K": -154.7, "parting": ["W–Cl 2.49 Å, order 0.67", "H–I 1.82 Å, order 0.58"], "forming": ["W–I 2.87 Å, order 0.58", "H–Cl 1.66 Å, order 0.34"], "charge_on_the_first_reactants_atoms_e": -0.06, "spin_on_them": 0.98, "structure_Å": "W 0.00 0.00 0.00; Cl 1.17 1.54 -1.17; Cl 0.28 -1.61 -1.55; Cl -1.56 -1.61 1.08; Cl -0.89 1.52 1.41; I 1.95 -0.70 1.52; I -2.46 0.40 -1.41; H -2.46 -0.84 -0.09"}]}], "rates": {"°C": [100, 200, 300, 400], "log10_rate_constant_cm3_per_molecule_and_s": {"ωB97M-V": [-17.7, -16.9, -16.3, -15.8], "PW6B95-D3(BJ)": [-15.8, -15.3, -15.0, -14.7], "PBE0-D3(BJ)": [-14.8, -14.5, -14.3, -14.2], "r²SCAN-D4": [-15.1, -14.8, -14.6, -14.4], "CCSD(T)": [-16.0, -15.5, -15.2, -14.9], "range": [2.9, 2.4, 2.0, 1.6]}, "ωB97M-V_log10_chance_per_collision": [-8.1, -7.3, -6.7, -6.3], "ωB97M-V_limited_at_300_°C_by": "a saddle", "ωB97M-V_tunnelling_factor_at_the_highest_saddle": [1.3, 1.2, 1.1, 1.1]}, "doubts": ["An open 5d shell has strong spin–orbit coupling, which is left out, and can move these energies by tens of kJ/mol."], "run_times": ["search over shapes, conformers and spins, with the learned potential OrbMol-v2, 4 runs (2 to 6 atoms): 7 to 24 s each on 4 vCPUs (AMD EPYC, Intel Xeon).", "ωB97X-D3(BJ) relaxations and vibrations, and single points in four functionals, in PySCF, 2 runs (6 atoms): 3,885 to 8,384 s each on 16 vCPUs (AMD EPYC).", "ωB97X-D3(BJ) relaxations and vibrations, and single points in four functionals, in PySCF, 2 runs (2 atoms): 8 to 11 s each on 4 vCPUs (AMD EPYC).", "search for a reaction's path, with the learned potential OrbMol-v2, 2 runs (8 atoms): 171 to 293 s each on 16 vCPUs (AMD EPYC).", "ωB97X-D3(BJ) saddle search and vibrations, and single points in four functionals, in PySCF (8 atoms): 6,210 s on 8 vCPUs (AMD EPYC).", "CCSD(T) in a triple-zeta basis, and MP2 in that and a quadruple-zeta one, in PySCF, 2 runs (6 to 8 atoms): 12,301 to 20,668 s each on 32 vCPUs (AMD EPYC).", "CCSD(T) in a triple-zeta basis, and MP2 in that and a quadruple-zeta one, in PySCF (6 atoms): 9,334 s on 16 vCPUs (AMD EPYC).", "CCSD(T) in a triple-zeta basis, and MP2 in that and a quadruple-zeta one, in PySCF, 2 runs (2 atoms): 4 to 5 s each on 4 vCPUs (AMD EPYC)."]}